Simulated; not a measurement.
{"property": "energy of slip along a plane", "host": "Os", "host_structure": "hcp", "slip": "slip by 1/3[1 -1 0 0] on (0 0 0 1)", "condition": "+3% of normal strain", "series": ["The slip by 1/3[1 -1 0 0] on (0 0 0 1) in hcp Os, by normal strain"], "definition": "It's the generalised stacking-fault energy: the excess over the perfect crystal, for each unit of area, as the crystal above a plane slips on that below. Its highest value is the unstable fault energy, and isn't a dislocation's Peierls barrier. On the straight path the atoms and the cell relax only along the normal. No atom relaxes along the vector, and the plane keeps its smallest cell, so a lower route may exist. The strain lies along the normal, with the plane's lattice held. Every functional's energy is at r²SCAN's constant normal stress, and counts the work done against that, which is most of the strain's effect, so their agreement on it says little.", "method": "r²SCAN, with plane waves and PAW, in a leaning periodic cell of 10 atoms with no vacuum, and one slip plane in its 22 Å. The learned potential PET-MAD mapped 77 shifts, up to 0.6 Å to either side of the straight path, in the unstrained neutral crystal. It found no route over 4% lower, and r²SCAN's top fell by under 2% when it was shaken and freed sideways. The plane waves faded out smoothly about a cutoff of 540 eV, with Gaussian smearing of 0.2 eV, and energies are taken to zero width. It was relaxed on 17×17×2 k-points, and its energy is on 31×31×4. The DFT code's search for lower electronic states ran on each final structure, and included magnetic ones. PBEsol, RPBE and LDA repeated the highest points and the end as single points on r²SCAN's structures, at 330, 330 and 330 eV. The structures were scaled by 0.997 for PBEsol, 1.010 for RPBE and 0.992 for LDA, which brings the pure host to that functional's own volume. There is no spin–orbit coupling, and no vibration or temperature. Neighbours are listed out to 3.26 Å, or to 1.22 times the nearest one's distance if that is more.", "known_errors": "The energy of slip hasn't been checked against measurements. Cells half as long again moved six curves' tops by 0.3% on average. A search on a wider grid, with about four times the points, found no lower unbroken path for any of 20 curves drawn at random. The effect of strain or of carriers hasn't been checked against measurements.", "geometry_r2SCAN": {"vector_in_the_printed_cells_ang": [0.0, 1.581, 0.0], "its_length_ang": 1.581, "gap_between_the_atomic_planes_ang": 2.224}, "straight_path": {"highest_energy_mJ_per_m2": {"r2SCAN": 1033, "PBEsol": 1036, "RPBE": 886, "LDA": 1068}, "agreement": "The methods agree on the sign. They span 182, or 18% of their mean size.", "its_share_of_the_vector": 0.54, "steepest_slope_r2SCAN_GPa": 20.22, "curve_r2SCAN": {"share_of_the_vector": [0.1, 0.2, 0.3, 0.4, 0.5, 0.54, 0.6, 0.7, 0.8, 0.9, 1.0], "energy_mJ_per_m2": [118, 401, 708, 925, 1025, 1033, 1018, 933, 799, 673, 621], "restoring_stress_GPa": [13.93, 19.93, 17.11, 9.88, 2.65, 0.12, -3.22, -7.38, -8.93, -6.3, 0.0], "expansion_along_the_normal_ang": [0.01, 0.04, 0.08, 0.13, 0.16, 0.17, 0.17, 0.15, 0.13, 0.11, 0.1], "shortest_distance_across_the_plane_ang": ["Os–Os 2.70", "Os–Os 2.71", "Os–Os 2.75", "Os–Os 2.80", "Os–Os 2.83", "Os–Os 2.83", "Os–Os 2.83", "Os–Os 2.82", "Os–Os 2.81", "Os–Os 2.80", "Os–Os 2.83"]}, "at_the_highest_point_r2SCAN": {"on_the_coarser_mesh_mJ_per_m2": 1026, "nearest_inequivalent_atoms": [{"element": "Os", "height_ang": -3.41, "neighbours_ang": "3 Os at 2.688, 3 Os at 2.721, 6 Os at 2.738", "bader_charge_e": 0.03}, {"element": "Os", "height_ang": -1.24, "neighbours_ang": "3 Os at 2.688, 6 Os at 2.738, 2 Os at 2.833", "bader_charge_e": -0.02}], "cell_ang": [[2.738, 0.0, 0.0], [1.369, 2.371, 0.0], [0.0, 0.854, 22.404]], "atoms_ang": ["Os 1.369 0.790 1.004", "Os 2.738 1.581 3.250", "Os 1.369 0.790 5.464", "Os 2.738 1.581 7.637", "Os 1.369 1.644 10.117", "Os 2.738 2.435 12.291", "Os 1.369 1.644 14.505", "Os 2.738 2.435 16.750", "Os 1.369 1.644 18.972", "Os 2.738 2.435 21.187"]}}, "energy_at_the_straight_path's_end_mJ_per_m2": {"r2SCAN": 621, "PBEsol": 598, "RPBE": 524, "LDA": 617}, "perfect_crystal_r2SCAN": {"space_group": "P6_3/mmc (194)", "unstrained_cell_to_which_the_indices_refer": {"a_ang": 2.738, "b_ang": 2.738, "c_ang": 4.318, "alpha": 90.0, "beta": 90.0, "gamma": 120.0}, "bulk_modulus_at_fixed_shape_and_sites_GPa": 427, "stress_xx_yy_zz_GPa_tension_positive": [6.1, 6.1, 23.5], "atoms": [{"element": "Os", "neighbours_ang": "6 Os at 2.728, 6 Os at 2.738", "bader_charge_e": 0.0}]}, "run_times": ["r²SCAN relaxation of the perfect crystal, in the DFT code (2 atoms): 24 s on 8 vCPUs (AMD EPYC).", "a search of paths of slip on the learned potential PET-MAD (6 atoms): 15 s on 16 vCPUs (AMD EPYC).", "r²SCAN single points of the perfect crystal, in the DFT code (10 atoms): 99 s on 8 vCPUs (Intel Xeon).", "r²SCAN relaxations and single points along a slip, in the DFT code, 2 runs (10 atoms): 172 to 3,176 s each on 16 vCPUs (AMD EPYC, Intel Xeon 6975P-C).", "r²SCAN relaxations and single points along a slip, in the DFT code, in which at least one calculation stopped for want of memory (10 atoms): 485 s on 16 vCPUs (Intel Xeon).", "PBEsol search for the perfect crystal's volume, in the DFT code (2 atoms): 12 s on 8 vCPUs (AMD EPYC).", "PBEsol single points on r²SCAN's structures, in the DFT code (10 atoms): 111 s on 16 vCPUs (AMD EPYC).", "RPBE search for the perfect crystal's volume, in the DFT code (2 atoms): 15 s on 8 vCPUs (AMD EPYC).", "RPBE single points on r²SCAN's structures, in the DFT code (10 atoms): 126 s on 16 vCPUs (AMD EPYC).", "LDA search for the perfect crystal's volume, in the DFT code (2 atoms): 12 s on 8 vCPUs (AMD EPYC).", "LDA single points on r²SCAN's structures, in the DFT code (10 atoms): 128 s on 16 vCPUs (AMD EPYC 9755)."]}